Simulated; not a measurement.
{"formula": "CsP15", "space_group": "P-1", "property": "relaxed structure and formation energy", "method": {"name": "r²SCAN+rVV10", "program": "dft", "known_error": "On layered crystals in our tests, it missed measured formation enthalpies by 0.08 eV per atom and volumes by 1.9% on average. Its competing phases and elements may have used any of our builds. Put on one zero, their energies agreed within 0.13 meV per atom in nine of ten, but about one magnetic run in fifty ended in another state."}, "notes": ["The hull is built from a list of measured and predicted phases of these elements, in the same method. Most of those were relaxed by a learned potential and then loosely by DFT, which in a few left the potential's cell as it was.", "A label such as P1 counts that element's sites, in the structure's order.", "The formation energy is relative to bcc Cs and black P (measured enthalpies usually start from red P or else from white P, which lies higher).", "Our list of phases has no other structure of this formula, so none was compared.", "The gap in r²SCAN+rVV10 is typically 20 to 30% too narrow, by our tests."], "structure": {"cell": {"a": 7.299, "b": 9.23, "c": 12.741, "alpha": 88.76, "beta": 78.6, "gamma": 70.95}, "sites": [["Cs", "2i", 0.2203, 0.2874, 0.4971], ["P", "2i", 0.0115, 0.0719, 0.6982], ["P", "2i", 0.0132, 0.1565, 0.0826], ["P", "2i", 0.0279, 0.6064, 0.8616], ["P", "2i", 0.1087, 0.6037, 0.6897], ["P", "2i", 0.1152, 0.7312, 0.1855], ["P", "2i", 0.2022, 0.9158, 0.7932], ["P", "2i", 0.2526, 1.0019, 0.2953], ["P", "2i", 0.3043, 0.039, 0.12], ["P", "2i", 0.2945, 0.6175, 0.3026], ["P", "2i", 0.3133, 0.5163, 0.917], ["P", "2i", 0.3303, 0.7109, 0.68], ["P", "2i", 0.3372, 0.8082, 0.0603], ["P", "2i", 0.3866, 0.2713, 0.879], ["P", "2i", 0.4863, 0.7649, 0.2961], ["P", "2i", 0.4757, 0.407, 0.207]], "relaxed_in": "r²SCAN+rVV10", "before_relaxation": {"source": "a guess, made by putting other elements into another crystal's structure, and relaxing or resizing it with learned potentials", "space_group": "P-1", "cell": {"a": 7.599, "b": 9.536, "c": 12.848, "alpha": 88.82, "beta": 78.79, "gamma": 68.12}, "sites": [["Cs", "2i", 0.2253, 0.2841, 0.4951], ["P", "2i", 0.0115, 0.0672, 0.6974], ["P", "2i", 0.0175, 0.1581, 0.0881], ["P", "2i", 0.0357, 0.6087, 0.854], ["P", "2i", 0.1218, 0.606, 0.6847], ["P", "2i", 0.1273, 0.7385, 0.1862], ["P", "2i", 0.1938, 0.9093, 0.7942], ["P", "2i", 0.2424, 0.9982, 0.3026], ["P", "2i", 0.2991, 0.0364, 0.1296], ["P", "2i", 0.2992, 0.6216, 0.3037], ["P", "2i", 0.3122, 0.5149, 0.9119], ["P", "2i", 0.3306, 0.7083, 0.6802], ["P", "2i", 0.3415, 0.8109, 0.0664], ["P", "2i", 0.3907, 0.2751, 0.8708], ["P", "2i", 0.479, 0.7619, 0.3025], ["P", "2i", 0.4823, 0.4133, 0.2074]]}}, "values": {"formation_energy_eV_per_atom": -0.132, "energy_above_hull_meV_per_atom": 0, "cohesive_energy_eV_per_atom": 3.51, "band_gap_eV": 1.48, "gap_is_direct": false, "least_direct_gap_eV": 1.61, "density_g_per_cm3": 2.5, "volume_Å3_per_atom": 24.83, "magnetic_order": "none", "dimensions_of_bonding": 2, "is_polar": false, "nearest_neighbours_Å": {"P–P": 2.14, "Cs–P": 3.6}, "neighbours": {"Cs": "9 P at 3.60 to 4.10 Å [1 more P at 4.33 Å]", "P1 and P11": "3 P at 2.14 to 2.23 Å and 1 Cs at 3.60 to 3.61 Å", "P2, P3, P6, P8, P10 and P13": "3 P at 2.15 to 2.25 Å", "P4": "2 P at 2.14 and 2.15 Å (98° apart) and 2 Cs at 3.61 and 3.63 Å", "P5, P12 and P15": "3 P at 2.19 to 2.31 Å", "P7 and P14": "3 P at 2.23 to 2.29 Å and 1 Cs at 3.64 Å", "P9": "3 P (1 at 2.19, 1 at 2.20 and 1 at 2.24 Å) and 2 Cs at 3.94 and 3.99 Å"}, "lowest_mixture_of_other_formulas": [{"formula": "CsP11", "space_group": "P2_1/m", "share_of_atoms": 0.75, "formation_energy_eV_per_atom": -0.174, "structure_is_by_analogy": true}, {"formula": "P", "share_of_atoms": 0.25}], "energy_above_that_mixture_meV_per_atom": -2}, "notes_on_the_results": {"notes": ["DFT reaches this structure both by itself and after a learned potential has taken the relaxation's first steps. No distortion of lower symmetry was looked for, except any that an order of spins or orbitals brings, so the crystal may be unstable against one.", "The strongest bonds, judged by their lengths, form layers, and the shortest contact between those is P–P at 3.35 Å.", "The relaxed crystal is itself among the listed phases, one built by analogy with a form of RbP₁₅.", "No moments survive from a start with parallel spins.", "The band gap is indirect, from a point near k = (0.01, 0.25, −0.14) to the zone-boundary point k = (0.5, 0.5, 0.5). The least direct gap lies at the zone-boundary point k = (0.5, 0.5, 0.5). Here k is in the reciprocal axes of the conventional cell."]}, "run_times": {"relaxation_and_ground_state": ["The learned potential PET-MAD, first guess at the structure, which DFT may not use (32 atoms): 15 s on 4 vCPUs (AMD EPYC).", "r²SCAN+rVV10 single point, 2 runs (32 atoms, 12 k-points, spin-polarised): 7 to 8 s each on 16 vCPUs (AMD EPYC).", "r²SCAN+rVV10 relaxation, 4 runs (32 atoms): from 12 s (12 k-points, 6 steps) to 13 s (60 k-points, 2 steps) on 16 vCPUs (AMD EPYC), summing to 50 s.", "r²SCAN+rVV10 single point with band energies, 3 runs (32 atoms, 12 k-points): from 11 s (bands at 15 k-points) to 24 s (bands at 46 k-points) on 16 vCPUs, summing to 49 s.", "Together these used 31 vCPU-minutes."]}}